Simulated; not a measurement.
{"formula": "Na3Al2As3", "space_group": "Cmcm", "property": "orbital make-up of the electronic states", "method": {"name": "r²SCAN, with Löwdin's projections of the states", "program": "our DFT code", "known_error": "In our tests on 61 crystals, our DFT code and VASP agreed within 0.05 eV on a centre and 1 point on a share nine times in ten, but another choice of orbitals often changes a share by 10 to 60% of itself, and typically moves a centre by 0.1 eV, or by 0.3 for an early metal's d and 0.7 for a metal's p."}, "notes": ["Our DFT code projects the states on free atoms' orbitals, made orthogonal by Löwdin's method, and our own script averages over energy, so counts and shares are approximate.", "A shell's centre is the mean energy of the middle 80% of its filled states, over all its element's atoms, and its marks are the means around their 10% and 90% points. Its count includes its share of the bonds, so a formally empty shell has one too.", "Energies are from the valence-band top, and states are counted down to −17 eV. A shell may have gaps between its marks, so its centre is a mean and needn't be a level. Weight in a distant band can pull a mark far out, and the centre too.", "The shares of the highest filled and the lowest empty state are means over any states that are degenerate with them. Those within 0.3 eV can differ, since a flatter band nearby can outweigh that state.", "The remaining notes are on the crystal's structure and ground state.", "The gap in r²SCAN is typically 20 to 30% too narrow, by our tests."], "caution": "Some of these results are doubtful; see the notes after them.", "values": {"filled_shells": {"Al 3p": {"electrons_per_atom": 1.9, "centre_eV": null, "lower_mark_eV": null, "upper_mark_eV": -1.4}, "As 4s": {"electrons_per_atom": 1.6, "centre_eV": -9.91, "lower_mark_eV": -11.6, "upper_mark_eV": -4.5}, "As 4p": {"electrons_per_atom": 4.2, "centre_eV": -1.93, "lower_mark_eV": -4.8, "upper_mark_eV": -0.4}}, "shares_within_0.3_eV_of_the_valence_band_top_percent": {"As 4p": 93, "Al 3p": 2, "the rest": 5}, "shares_within_0.3_eV_of_the_conduction_band_bottom_percent": {"Al 3p": 29, "As 4p": 15, "As 4s": 12, "the rest": 44}, "shares_of_the_highest_filled_state_percent": {"As 4p": 97, "the rest": 3}, "shares_of_the_lowest_empty_state_percent": {"Al 3p": 20, "As 4p": 13, "As 4s": 10, "the rest": 58}}, "structure": {"cell": {"a": 17.953, "b": 6.938, "c": 6.002}, "sites": [["Na", "4c", 0, 0.1229, 0.25], ["Na", "8g", 0.1865, 0.8502, 0.25], ["Al", "8e", 0.4131, 0, 0], ["As", "4c", 0, 0.6987, 0.25], ["As", "8g", 0.152, 0.2827, 0.25]], "relaxed_in": "r²SCAN", "starting_structure": "a guess, made by putting other elements into another crystal's structure, and relaxing or resizing it with learned potentials"}, "ground_state": {"method": "r²SCAN", "program": "our DFT code", "energy_above_hull_meV_per_atom": 0, "magnetic_order": "none"}, "notes_on_the_results": {"notes": ["Part of Al 3p lies far down, among the s bands, which pull its lower mark down to −10.8 eV, and can pull its centre too, which comes out at −4.98 eV, so neither is given as a value.", "The rest of the states lies in shells that aren't named, such as most elements' outer s, or in no orbital, as between the atoms. At the conduction-band bottom it is so large that the named shells are a poor description. Most metals' empty p shells aren't projected on, so their neighbours' counts and shares take in part of that weight."]}, "run_times": {"this_property": ["Our DFT code, r²SCAN single point with density of states (16 atoms, 4×4×4 k-mesh, 9×9×9 k-mesh for the density of states): 40 s on 16 vCPUs (Intel Xeon)."]}}